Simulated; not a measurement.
{"formula": "V5MoSb2", "space_group": "P-4m2", "property": "plasma frequency and Fermi velocity", "method": {"name": "r²SCAN", "program": "The DFT code and BoltzTraP2 26.3.1", "known_error": "In our tests on 28 metals, its plasma frequencies missed the measured ones by 13% in the median and were mostly too high, most of all in the magnets Fe and FeSn, at 1.7 and 2.6 times the measured."}, "notes": ["BoltzTraP2 interpolated the bands from 168 irreducible k-points. The sums over the Fermi surface are at 300 K, without spin–orbit coupling. The plasma frequency is Drude's, unscreened. All electrons are taken to have one mean free path λ, which isn't calculated. Correlations that make electrons heavier are left out."], "structure": {"cell": {"a": 4.923, "c": 4.959}, "sites": [["V", "1a", 0, 0, 0], ["V", "4k", 0.2488, 0.5, 0.2561], ["Mo", "1d", 0, 0, 0.5], ["Sb", "2g", 0, 0.5, 0.7615]], "relaxed_in": "r²SCAN", "starting_structure": "a guess, made by putting other elements into another crystal's structure, and relaxing or resizing it with learned potentials"}, "values": {"plasma_frequency_eV": 2.85, "rms_fermi_velocity_1e5_m_per_s": 3.08, "resistivity_times_mean_free_path_1e-16_ohm_m2": 19.2, "lowest_plasma_frequency_eV": 2.74, "highest_plasma_frequency_eV": 3.06, "resistivity_times_mean_free_path_along_best_axis_1e-16_ohm_m2": 16.9, "resistivity_times_mean_free_path_along_worst_axis_1e-16_ohm_m2": 20.5}, "ground_state": {"method": "r²SCAN", "program": "dft", "energy_above_hull_meV_per_atom": 1, "magnetic_order": "none"}, "notes_on_the_results": {"notes": ["The plasma frequency is 2.74 eV in the ab plane and 3.06 along c, with a root mean square of 2.85. On their own k-mesh, these sums have 0.49 states per eV and atom at the Fermi level.", "The resistivity times λ is 20.5 × 10⁻¹⁶ Ω m² in the ab plane and 16.9 along c, with a harmonic mean of 19.2."]}, "run_times": {"this_property": ["r²SCAN single point with band energies, 2 runs (8 atoms, 360 k-points): 19 s (bands at 70 k-points) and 26 s (bands at 168 k-points) on 4 vCPUs (AMD EPYC).", "r²SCAN single point with band energies (8 atoms, 360 k-points, bands at 320 k-points): 17 s on 16 vCPUs (AMD EPYC).", "BoltzTraP2, band interpolation and Boltzmann transport, 2 runs (8 atoms, 10 bands): 4 s (70 irreducible k-points) and 4 s (168 irreducible k-points) on 4 vCPUs (AMD EPYC).", "Together these used 8.1 vCPU-minutes."]}}